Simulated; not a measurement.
{"property": "segregation of a dopant, solute or vacancy to a planar fault", "host": "C", "host_structure": "diamond-cubic", "fault": "intrinsic stacking fault on (1 1 1)", "guest": "Se on a site of C, neutral", "series": ["Guests on sites of C at the intrinsic stacking fault on (1 1 1) in diamond-cubic C"], "definition": "A segregation energy is that of the cell with the guest at a site, less that with it at the reference, 10.6 Å from the fault's middle. A negative one means that the fault binds the guest. The record is for this charge alone, which needn't be the stable one.", "method": "r²SCAN in VASP 6.6.1, with plane waves and PAW, in a fixed periodic cell of 264 sites, in which the faults lie 23 Å apart and the guest 8.7 Å from its images. The learned potential PET-MAD, which knows no charge, relaxed 24 starts, with the guest or its neighbours pushed off each site. r²SCAN relaxed every atom, from each ideal site, and from six pushes of the guest or a neighbour, shaken and without symmetry. It took the PAW files C and Se, and our own optimiser moved the atoms. Any Bader charges are critic2's, on VASP's grid, and any moments are within the PAW spheres. The plane waves had a cutoff of 500 eV, with Gaussian smearing of 0.01 eV, and energies are taken to zero width. The k-mesh was 3×3×1, shifted off Γ. Each final structure was run with and without spin, unless it had closed shells and a gap of over 0.4 eV, and the lower state kept. HSE06 and PBEsol repeated the main sites as single points on r²SCAN's structures, at 500 and 500 eV. The structures were scaled by 0.998 for PBEsol, which brings the pure host to that functional's own volume. HSE06 began from r²SCAN's spin, at the one k-point (¼, ¼, ¼) and with a coarser grid for the orbitals, and its energies add r²SCAN's change from those to its own mesh and grid. There is no spin–orbit coupling, and no vibration or temperature. Neighbours are listed out to 1.88 Å, or to 1.22 times the nearest one's distance if that is more. The clean fault's and the perfect crystal's values are from smaller cells, with their own meshes and cutoffs.", "known_errors": "No segregation energy has been checked against a measurement. Wider or longer cells moved ten guests' energies by 0.003 eV (3%) on average, and at most by 0.019. A search with about three times the starts, and harder shakes, changed one of 32 cases drawn at random by over 0.01 eV: an interstitial H, by 0.08. None of those guests had a lone pair. Any checks and tests that are quoted were made in another program, our DFT code, on like cells. On 33 cases in semiconductors, the two programs' segregation energies differed on average by 0.005 eV (2%) in r²SCAN and 0.004 (2%) in HSE06, and at most by 0.04 of 1.5 eV.", "doubts": ["Some of these results are doubtful; see the notes after them."], "sites": [{"height_ang": -0.26, "r2SCAN": {"without_the_guest": {"stacking": "hexagonal", "neighbours_ang": "3 C at 1.545, 1 C at 1.564"}, "neighbours_ang": "1 C at 1.799, 2 C at 1.838, 1 C at 1.944", "move_off_the_site_ang": 0.32, "bader_charge_e": 1.0, "gap_on_a_mesh_that_misses_the_band_edges_eV": 1.3}}, {"height_ang": -1.82, "r2SCAN": {"without_the_guest": {"stacking": "hexagonal", "neighbours_ang": "3 C at 1.543, 1 C at 1.564"}, "neighbours_ang": "1 C at 1.777, 2 C at 1.807, 1 C at 1.967", "move_off_the_site_ang": 0.34, "bader_charge_e": 1.0, "gap_on_a_mesh_that_misses_the_band_edges_eV": 1.33}}, {"height_ang": -2.34, "r2SCAN": {"without_the_guest": {"stacking": "cubic", "neighbours_ang": "4 C at 1.542"}, "neighbours_ang": "2 C at 1.795, 1 C at 1.802, 1 C at 2.091", "move_off_the_site_ang": 0.08, "bader_charge_e": 1.0, "gap_on_a_mesh_that_misses_the_band_edges_eV": 1.3}}, {"height_ang": -3.88, "r2SCAN": {"without_the_guest": {"stacking": "cubic", "neighbours_ang": "4 C at 1.541"}, "neighbours_ang": "1 C at 1.807, 2 C at 1.819, 1 C at 1.862", "move_off_the_site_ang": 0.21, "bader_charge_e": 1.0, "gap_on_a_mesh_that_misses_the_band_edges_eV": 0.97}}, {"height_ang": -10.05, "r2SCAN": {"without_the_guest": {"stacking": "cubic", "neighbours_ang": "4 C at 1.542"}, "neighbours_ang": "2 C at 1.820, 2 C at 1.845", "move_off_the_site_ang": 0.22, "bader_charge_e": 1.0, "gap_on_a_mesh_that_misses_the_band_edges_eV": 0.98}}, {"height_ang": 10.57, "role": "the reference", "stands_at_eV": 0.0, "r2SCAN": {"without_the_guest": {"stacking": "cubic", "neighbours_ang": "4 C at 1.542"}, "neighbours_ang": "2 C at 1.820, 2 C at 1.845", "move_off_the_site_ang": 0.22, "bader_charge_e": 1.0, "gap_on_a_mesh_that_misses_the_band_edges_eV": 0.98}}], "change_in_the_fault's_energy_for_each_percent_of_those_sites_mJ_per_m2": {"about": "It's an estimate for dilute guests spread at random, with no segregation. One part sums the energies on the 8 atomic planes of C nearest the fault, and is uncertain by about 1.2, from the reference alone. The other is from the fault's own stress, as each per cent changes the lattice by +0.766%, taken as alike along all axes.", "r2SCAN": -34.1, "its_parts": {"from_the_lattice": 44.4}}, "relaxation_volume_at_the_reference_from_the_cell's_pressure_r2SCAN_ang3": 13.0, "clean_fault_r2SCAN": {"energy_mJ_per_m2": 287, "expansion_along_the_normal_ang": 0.058, "volume_for_each_site_ang3": 5.66}, "perfect_crystal_r2SCAN": {"space_group": "Fd-3m (227)", "unstrained_cell_to_which_the_indices_refer": {"a_ang": 3.561, "b_ang": 3.561, "c_ang": 3.561, "alpha": 90.0, "beta": 90.0, "gamma": 90.0}, "bulk_modulus_at_fixed_shape_and_sites_GPa": 452, "unstrained_gap_on_its_own_denser_mesh_eV": 4.36}, "structures_r2SCAN": {"about": "The atoms are those nearest the guest, in Å from it, with z along the fault's normal.", "cell_ang": [[7.554, -4.361, 0.0], [0.0, 8.722, 0.0], [0.0, 0.0, 22.672]], "at_a_height_of_-0.26_ang": ["Se 0.000 0.000 0.000", "C 0.349 0.201 -1.754", "C 0.296 -1.627 0.803", "C -1.261 1.070 0.803", "C 1.575 0.910 0.685", "C -1.007 -2.118 0.167", "C -2.338 0.187 0.166", "C 0.290 -1.312 -2.031", "C -0.991 0.907 -2.031", "C 1.538 -2.117 0.152", "C -1.064 2.391 0.152", "C -0.980 -2.018 -1.421", "C -2.238 0.160 -1.421", "C 0.254 -1.381 2.275", "C -1.070 0.911 2.275", "C -2.262 -1.306 0.680", "C 1.580 0.912 -2.062", "C 0.232 0.134 2.740", "C 1.514 2.323 0.126", "C 2.769 0.150 0.126", "C 1.507 0.870 2.231"], "at_the_reference": ["Se 0.000 0.000 0.000", "C -0.131 -1.680 -0.687", "C -1.520 0.727 -0.687", "C -0.289 -0.166 1.814", "C 1.394 0.805 -0.903", "C 1.175 2.134 -0.194", "C 2.436 -0.049 -0.194", "C 1.057 -0.850 2.036", "C -0.208 1.340 2.036", "C 1.131 -2.297 -0.125", "C -1.424 2.128 -0.124", "C -1.412 -2.288 -0.117", "C -2.687 -0.079 -0.117", "C -0.121 -1.541 -2.214", "C -1.395 0.666 -2.214", "C 1.079 2.042 1.402", "C 2.308 -0.086 1.402", "C 1.206 0.697 -2.316", "C -1.507 -0.870 2.070"]}, "notes_on_the_results": {"doubts": ["The lowest form found isn't the same at every site, so a lower one may have been missed at some."]}, "run_times": ["r²SCAN relaxation of the perfect crystal, in VASP (2 atoms): 87 s on 16 vCPUs (AMD EPYC).", "r²SCAN relaxation of a fault, with single points of it and of the perfect crystal, in VASP (22 atoms): 213 s on 32 vCPUs (AMD EPYC).", "a search of a guest's sites and forms on the learned potential PET-MAD (264 atoms): 303 s on 16 vCPUs (AMD EPYC).", "r²SCAN runs of the wide cell without a guest, in VASP, 2 runs (264 atoms): 855 to 15,160 s each on 32 vCPUs (AMD EPYC, Intel Xeon).", "r²SCAN relaxation and single point of a guest at one site, in VASP, 42 runs (264 atoms): 4,823 to 14,553 s each on 32 vCPUs (AMD EPYC, Intel Xeon).", "HSE06 single points on r²SCAN's structures, in VASP, 3 runs (264 atoms): 1,948 to 2,455 s each on 32 vCPUs (AMD EPYC, Intel Xeon).", "PBEsol search for the perfect crystal's volume, in VASP (2 atoms): 15 s on 16 vCPUs (AMD EPYC).", "PBEsol single points on r²SCAN's structures, in VASP, 3 runs (264 atoms): 422 to 604 s each on 32 vCPUs (AMD EPYC, Intel Xeon)."]}